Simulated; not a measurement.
{"reaction": "PtF6 + Si2H6 → Pt(SiH3)F5 + SiH3F", "what": "Silylation in the gas: F on Pt changes places with SiH3 on the Si of Si2H6.", "about": "One reaction of two uncharged molecules in the gas. The first is a precursor for atomic layer or chemical vapour deposition, a fragment of one or the product of its earlier exchanges, and the other a co-reactant, etchant, by-product or radical that it may meet. Such reactions run where doses overlap, and are only analogues of those on a surface. The reaction was listed by rule, so the same pair may react faster in another way, and its molecules may never have been made. Each is taken as a monomer, though some, such as BH3 and many of Al's, dimerise. Formulas show which atoms are joined, and no multiple bonds.", "method": {"program": "PySCF 2.15.1, in Gaussian basis sets with density fitting. Elements beyond Kr have scalar-relativistic core potentials, and lighter ones no relativity.", "search": "The learned potential OrbMol-v2 searched each molecule's shapes, conformers and spins. It sought the path from random guesses with the bonds half made, and by drawing the free molecules together, and followed each saddle down on both sides. Isomers of one complex are taken to interconvert freely.", "structures": "The lowest few forms of each molecule and the lowest path's saddles were relaxed in ωB97X-D3(BJ), in def2-TZVP with def2-SVP on C and H. So were that path's intermediates, and the reactants' complex and the deepest one where the potential binds them by over 34 kJ/mol, in one whole spin. That functional also gave the harmonic vibrations (by finite differences), the dipoles, the Mayer bond orders and the Hirshfeld charges, whose free atoms are spherical, spin-restricted Hartree–Fock ones."}, "no_result": "No minimum was found in which Pt(SiH3)F5 stays as it's written. In ωB97X-D3(BJ) the lowest of its 9 starts relaxed to a form in which a new F–Si bond has formed. So no path was sought.", "run_times": ["search over shapes, conformers and spins, with the learned potential OrbMol-v2, 4 runs (5 to 10 atoms): 13 to 89 s each on 4 vCPUs (AMD EPYC, Intel Xeon).", "ωB97X-D3(BJ) relaxations and vibrations, and single points in four functionals, in PySCF (7 atoms): 4,288 s on 16 vCPUs (AMD EPYC).", "ωB97X-D3(BJ) relaxations and vibrations, and single points in four functionals, in PySCF, 2 runs (5 to 8 atoms): 30 to 60 s each on 4 vCPUs (AMD EPYC).", "ωB97X-D3(BJ) relaxations and vibrations, and single points in four functionals, in PySCF (10 atoms): 6,833 s on 8 vCPUs (AMD EPYC)."]}